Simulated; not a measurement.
{"material": "Fm-3m CaSe(100) on I-42m Cu₂ZnSiTe₄(001)", "family": "junctions of semiconductors and insulators", "design": {"substrate": "Cu2ZnSiTe4", "film": "CaSe", "fit": 1}, "method": "One abrupt interface between two stoichiometric slabs in vacuum, at 0 K, with the film strained to the substrate. Indices are on the axes of each space group's standard setting. Each crystal was relaxed beforehand in r²SCAN+rVV10 in VASP. The learned potential PET-MAD ranked its faces and endings, and with D3 chose the arrangement, and but for magnetic metals and some other magnets set the film's thinning and inner displacements and each slab's far face, which DFT holds as they are. r²SCAN+rVV10 in our DFT code (PAW, 480 eV, dipole correction) relaxed up to 6 Å on each side of the interface, and the same atoms of each slab alone, for up to three pairs of endings. The values are those of the pair with the highest work of separation less the cost of its two cuts, which is the potential's less what the bare slabs gain in DFT. Band edges are those of the unstrained bulk crystals in HSE06, plus any spin–orbit shift from r²SCAN in VASP, lined up by the atoms' potentials in each slab's middle, and followed to the interface along any field there.", "check_against_measurements": {"summary": "The valence offsets were compared with published measurements on 103 pairs, whatever face was measured, and the conduction offsets on 40, many of them derived from measured gaps. They were 0.91 and 0.93 eV off (root mean square). Half of the valence offsets were within 0.38 eV, but 19 missed by over 1 eV, and the worst by 3.9 eV. Sorted afterwards, those with a face that is said to be made neutral by a partly filled plane, or with a warning of a field, did no better than predicting no change, and those with a gap of over 6 eV were about 1.2 eV off. The work and the dipole are unchecked. About a fifth of the library was added after this comparison: most of its magnets, ordered alloys and semimetals, every crystal of over 24 atoms, and those with Pr, Nd or a noble gas.", "properties": {"valence offset": {"bar": "missed, with a mean error in a change of 0.92 eV, against a bar of 0.35 and 1.76 for predicting no change", "least_change_taken_as_resolved": "0.95 eV"}, "conduction offset": {"bar": "missed, with a mean error in a change of 0.70 eV, against a bar of 0.35 and 1.42 for predicting no change", "least_change_taken_as_resolved": "0.95 eV"}}}, "warnings": ["Nothing tests how far the two crystals would react in time, or whether this interface could be grown. Other faces, endings or oxygen contents can give very different values."], "caution": "Some of these results are doubtful; see the notes after them.", "substrate": {"formula": "Cu2ZnSiTe4", "space_group": "I-42m", "lattice_lengths_A": [5.952, 5.952, 11.845], "face": "(001)", "cells_in_the_ending": 1, "outer_planes_before_relaxing": "Cu, Te₂ at 1.4 Å, ZnSi at 3.0 Å (the cut goes through a plane of Cu₂, and leaves it partly filled, with Cu)", "on_the_relaxed_bare_face": "each element's outermost atom lies at a depth of 0.0 Å for Cu, 0.2 Å for Te, 1.7 Å for Zn and 1.8 Å for Si", "hse06_gap_eV": 0.88, "r2scan_rvv10_gap_without_spin_orbit_coupling_eV": 0.5, "spin_orbit_coupling_included": true, "bare_ionisation_energy_eV": 4.71, "bare_electron_affinity_eV": 3.83}, "film": {"formula": "CaSe", "space_group": "Fm-3m", "lattice_lengths_A": [5.92, 5.92, 5.92], "face": "(100)", "cells_in_the_ending": 1, "outer_planes_before_relaxing": "CaSe, CaSe at 3.0 Å", "on_the_relaxed_bare_face": "each element's outermost atom lies at a depth of 0.0 Å for Se and 0.1 Å for Ca", "note": "The lattice lengths are the unstrained crystal's, and the bare levels the strained film's.", "hse06_gap_eV": 2.85, "r2scan_rvv10_gap_without_spin_orbit_coupling_eV": 2.46, "spin_orbit_coupling_included": true, "bare_ionisation_energy_eV": 5.03, "bare_electron_affinity_eV": 2.18}, "fit": "2 cells of CaSe(100) on 1 of Cu₂ZnSiTe₄(001), with [010] along [100], in 35.4 Å² and 60 atoms; the film is strained by +0.5% and +0.5% in the plane and +0.0% along its normal", "values": {"valence_offset_eV": -1.09, "conduction_offset_eV": 0.88, "work_of_separation_J_per_m2": 0.68, "shortest_distance_across_A": 2.41, "interface_dipole_eV": -0.77, "alignment": "straddling (type I), with the lower conduction edge in Cu₂ZnSiTe₄ and the higher valence edge in Cu₂ZnSiTe₄"}, "standard_errors": {}, "definitions": {"valence_offset_eV": "The film's valence edge less the substrate's.", "conduction_offset_eV": "The film's conduction edge less the substrate's.", "work_of_separation_J_per_m2": "The energy to part the interface into two relaxed slabs, with the film still strained.", "shortest_distance_across_A": "The shortest distance between an atom of the substrate and one of the film.", "interface_dipole_eV": "How far joining raises the film's levels against the substrate's, from where a common vacuum level puts them."}, "search": ["the learned potential PET-MAD, with D3's dispersion, relaxed 32 placings, and has a work of separation of 0.69 J/m² for this one", "Cu₂ZnSiTe₄ ends, before relaxing and in one cell of its face, in Cu, Te₂ at 1.4 Å, ZnSi at 3.0 Å (the cut goes through a plane of Cu₂, and leaves it partly filled, with Cu)", "CaSe ends, before relaxing and in one cell of its face, in CaSe, CaSe at 3.0 Å"], "other_endings": [], "bonding": "shortest distance across 2.41 Å (Se–Cu, the film's atom first); contacts within 1.17 times their covalent radii and 0.7 Å of both atoms' shortest: Se–Cu 2.8 per nm² at 2.41 Å, Ca–Te 5.6 per nm² at 3.24–3.26 Å", "structure": {"cell_A": [[5.952, 0.0, 0.0], [0.0, 5.952, 0.0], [0.0, 0.0, 56.0]], "symbols": "Cu Te Te Zn Si Te Te Cu Cu Te Te Zn Si Te Te Cu Cu Te Te Zn Si Te Te Cu Cu Te Te Zn Si Te Te Cu Ca Se Ca Se Ca Se Ca Se Ca Se Ca Se Ca Se Ca Se Ca Se Ca Se Ca Se Ca Se Ca Se Ca Se", "substrate_atoms": 32, "positions_from_the_learned_potential_A": [[2.96, 0.04, 7.04], [1.22, 4.36, 7.18], [4.75, 1.61, 7.18], [2.97, 2.97, 8.68], [5.95, 5.95, 8.75], [4.49, 4.51, 10.28], [1.46, 1.44, 10.28], [5.95, 2.98, 11.71], [2.98, 5.95, 11.71], [4.42, 1.54, 13.13], [1.54, 4.42, 13.13], [5.95, 5.95, 14.67], [2.98, 2.98, 14.67], [1.54, 1.54, 16.2], [4.42, 4.42, 16.2], [2.98, 5.95, 17.63], [5.95, 2.98, 17.63], [1.44, 4.51, 19.05], [4.51, 1.44, 19.05], [2.98, 2.98, 20.59], [5.95, 5.95, 20.59], [4.51, 4.51, 22.13], [1.44, 1.44, 22.13], [5.95, 2.98, 23.55], [2.98, 5.95, 23.55], [4.42, 1.54, 24.99], [1.53, 4.41, 24.97], [0.0, 5.94, 26.51], [2.95, 2.98, 26.52], [1.66, 1.39, 28.03], [4.36, 4.47, 28.0], [5.63, 2.56, 29.08], [1.73, 1.73, 48.85], [1.73, 4.7, 48.96], [1.73, 4.7, 46.0], [1.73, 1.73, 45.96], [1.73, 1.72, 43.03], [1.73, 4.7, 43.03], [1.73, 4.7, 40.06], [1.73, 1.72, 40.06], [1.73, 1.72, 37.1], [1.73, 4.7, 37.1], [1.71, 4.69, 34.12], [1.75, 1.72, 34.17], [1.76, 1.69, 31.26], [1.66, 4.67, 31.2], [4.71, 4.7, 48.85], [4.71, 1.73, 48.96], [4.71, 1.73, 46.0], [4.71, 4.7, 45.96], [4.71, 4.7, 43.03], [4.71, 1.72, 43.03], [4.71, 1.72, 40.06], [4.71, 4.7, 40.06], [4.71, 4.7, 37.1], [4.71, 1.72, 37.1], [4.73, 1.73, 34.16], [4.69, 4.71, 34.16], [4.63, 4.7, 31.24], [4.73, 1.72, 31.15]], "relaxed_positions_A": [[2.96, 0.04, 7.04], [1.22, 4.36, 7.18], [4.75, 1.61, 7.18], [2.97, 2.97, 8.68], [5.95, 5.95, 8.75], [4.49, 4.51, 10.28], [1.46, 1.44, 10.28], [5.95, 2.98, 11.71], [2.98, 5.95, 11.71], [4.42, 1.54, 13.13], [1.54, 4.42, 13.13], [5.95, 5.95, 14.67], [2.98, 2.98, 14.67], [1.54, 1.54, 16.2], [4.42, 4.42, 16.2], [2.98, 5.95, 17.63], [5.95, 2.98, 17.63], [1.44, 4.51, 19.05], [4.51, 1.44, 19.05], [2.98, 2.98, 20.59], [5.95, 5.95, 20.59], [4.51, 4.51, 22.13], [1.44, 1.44, 22.13], [5.95, 2.98, 23.55], [2.98, 5.95, 23.55], [4.41, 1.55, 24.98], [1.53, 4.41, 24.96], [0.0, 5.94, 26.49], [2.95, 2.98, 26.52], [1.66, 1.39, 28.04], [4.36, 4.47, 28.01], [5.62, 2.55, 29.07], [1.73, 1.73, 48.85], [1.73, 4.7, 48.96], [1.73, 4.7, 46.0], [1.73, 1.73, 45.96], [1.73, 1.72, 43.03], [1.73, 4.7, 43.03], [1.73, 4.7, 40.07], [1.73, 1.72, 40.07], [1.73, 1.72, 37.11], [1.73, 4.7, 37.11], [1.71, 4.69, 34.14], [1.75, 1.72, 34.17], [1.76, 1.69, 31.27], [1.66, 4.67, 31.21], [4.71, 4.7, 48.85], [4.71, 1.73, 48.96], [4.71, 1.73, 46.0], [4.71, 4.7, 45.96], [4.7, 4.7, 43.03], [4.7, 1.72, 43.03], [4.7, 1.72, 40.07], [4.7, 4.7, 40.07], [4.7, 4.7, 37.11], [4.7, 1.72, 37.11], [4.72, 1.73, 34.16], [4.69, 4.71, 34.16], [4.64, 4.69, 31.25], [4.73, 1.71, 31.14]], "largest_force_eV_per_A": 0.016}, "notes_on_the_results": {"known_limit": "Our DFT code often warns that a k-mesh, which is shifted off Γ, lacks the crystal's symmetry. For 107 bulk crystals with that warning, the HSE06 gaps were within 0.1 eV of VASP's. Its effect on the slabs is untested. ", "warnings": ["Cu₂ZnSiTe₄'s bare levels, and so the dipole, are those of its partly filled plane, and may be far from a real surface's. So may the line-up, where the crystals hardly bond.", "Alone, the slab of Cu₂ZnSiTe₄ has rearranged, moving an atom of Cu by 1.2 Å. Its bare levels are that slab's, and the work is measured against it."]}, "run_times": ["structure search with the learned potential PET-MAD and D3 (60 atoms): 151 s on 16 vCPUs (AMD EPYC).", "r²SCAN+rVV10 potentials and edges of a bulk crystal in our DFT code, 2 runs (2 to 8 atoms): 8 to 9 s each on 16 vCPUs (AMD EPYC).", "HSE06 band edges of a bulk crystal in our DFT code, 2 runs (2 to 8 atoms): 5 to 17 s each on 16 vCPUs (AMD EPYC).", "r²SCAN+rVV10 relaxation of a slab in our DFT code, 3 runs (28 to 60 atoms): 36 to 219 s each on 16 vCPUs (AMD EPYC).", "r²SCAN+rVV10 single point of a slab in our DFT code, 3 runs (28 to 60 atoms): 25 to 116 s each on 16 vCPUs (AMD EPYC)."]}